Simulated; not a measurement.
{"formula": "La3CuAu2In3", "space_group": "P-62m", "property": "orbital make-up of the electronic states", "method": {"name": "r²SCAN, with Löwdin's projections of the states", "program": "our DFT code", "known_error": "In our tests on 61 crystals, our DFT code and VASP agreed within 0.05 eV on a centre and 1 point on a share nine times in ten, but another choice of orbitals often changes a share by 10 to 60% of itself, and typically moves a centre by 0.1 eV, or by 0.3 for an early metal's d and 0.7 for a metal's p."}, "notes": ["Our DFT code projects the states on free atoms' orbitals, made orthogonal by Löwdin's method, and our own script averages over energy, so counts and shares are approximate.", "A shell's centre is the mean energy of the middle 80% of its filled states, over all its element's atoms, and its marks are the means around their 10% and 90% points. Its count includes its share of the bonds, so a formally empty shell has one too.", "Energies are from the Fermi level, and states are counted down to −12 eV, or −17 for La 5d, In 5s and In 5p. A shell may have gaps between its marks, so its centre is a mean and needn't be a level. Weight in a distant band can pull a mark far out, and the centre too.", "Densities of states are of both spins, and are converged to about 5%, except beside narrow peaks and in dips. Those at the Fermi level are averaged over about 0.1 eV, so beside a steep edge they take in its tail.", "The rest of the states lies in shells that aren't named, such as most elements' outer s, or in no orbital, as between the atoms. Most metals' empty p shells aren't projected on, so their neighbours' counts and shares take in part of that weight.", "The d shell of La is wide enough to take in part of the neighbours' states, so its weight in the filled states and at the Fermi level can be too high.", "The f shell of La is empty in the free atom, so its count is mixed in from other states, and its weight in the filled states and at the Fermi level depends much on the projection.", "These states are calculated without spin–orbit coupling, which would split Au 5d and In 5p."], "structure": {"cell": {"a": 7.848, "c": 4.194}, "sites": [["La", "3f", 0.4131, 0, 0], ["Cu", "1a", 0, 0, 0], ["Au", "2d", "1/3", "2/3", 0.5], ["In", "3g", 0.766, 0, 0.5]], "relaxed_in": "r²SCAN", "starting_structure": "a guess, made by putting other elements into another crystal's structure, and relaxing or resizing it with learned potentials"}, "values": {"filled_shells": {"La 5d": {"electrons_per_atom": 2.2, "centre_eV": -2.42, "lower_mark_eV": -5.8, "upper_mark_eV": -0.3}, "La 4f": {"electrons_per_atom": 0.2, "centre_eV": -1.87, "lower_mark_eV": -5.2, "upper_mark_eV": -0.2}, "Cu 3d": {"electrons_per_atom": 9.7, "centre_eV": -3.15, "lower_mark_eV": -3.7, "upper_mark_eV": -2.6}, "Au 5d": {"electrons_per_atom": 9.5, "centre_eV": -5.14, "lower_mark_eV": -5.6, "upper_mark_eV": -4.5}, "In 5s": {"electrons_per_atom": 1.2, "centre_eV": -5.55, "lower_mark_eV": -7.8, "upper_mark_eV": -2.2}, "In 5p": {"electrons_per_atom": 2.3, "centre_eV": -2.27, "lower_mark_eV": -5.8, "upper_mark_eV": -0.4}}, "states_at_the_fermi_level_per_eV_per_atom": 0.48, "mean_states_per_eV_per_atom_in_ranges_from_the_fermi_level": {"−1.5 to 0 eV": 0.6, "−0.3 to 0 eV": 0.54, "0 to 0.3 eV": 0.47, "0 to 1.5 eV": 0.63}, "shares_at_the_fermi_level_percent": {"La 5d": 46, "In 5p": 28, "La 4f": 5, "Au 5d": 2, "In 5s": 2, "Cu 3d": 1, "the rest": 15}, "states_at_the_fermi_level_per_eV_per_atom_of_its_element": {"La 5d": 0.67, "La 4f": 0.07, "Cu 3d": 0.06, "Au 5d": 0.054, "In 5s": 0.034, "In 5p": 0.41}}, "ground_state": {"method": "r²SCAN", "program": "our DFT code", "energy_above_hull_meV_per_atom": 0, "magnetic_order": "none"}, "notes_on_the_results": {"notes": ["Within 1.5 eV of the Fermi level the density of states, per eV and atom and averaged over about 0.1 eV, is highest (0.86) at the upper end of that range. Within 1.5 eV of the Fermi level it is lowest (0.45) at +0.10 eV."]}, "run_times": {"this_property": ["Our DFT code, r²SCAN single point with density of states (9 atoms, 324 k-points, 1,600-point k-mesh for the density of states): 33 s on 16 vCPUs (AMD EPYC)."]}}